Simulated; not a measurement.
{"formula": "SrTiGeO5", "space_group": "C2/c", "property": "band gap", "method": {"name": "HSE06, without phonons or spin–orbit coupling, but for the values that name the coupling", "program": "dft"}, "notes": ["HSE06's band edges were sought on its k-mesh, at points where the ground state's bands lie at or near their edges, and where its own levels pointed to a narrower gap. So a place that symmetry doesn't fix is usually taken from those bands, and is only rough.", "Coordinates of k are in the reciprocal axes of the conventional cell."], "values": {"band_gap_eV": 4.44, "gap_type": "indirect", "valence_top_at": "near k = (0.37, 0, −0.29)", "conduction_bottom_at": "Γ", "least_direct_gap_eV": 4.54, "least_direct_gap_at": "near k = (0, 0.12, 0)", "band_gap_with_spin_orbit_eV": 4.44}, "structure": {"cell": {"a": 6.797, "b": 9.082, "c": 7.203, "beta": 113.32}, "sites": [["Sr", "4e", 0, 0.329, 0.25], ["Ti", "4a", 0, 0, 0], ["Ge", "4e", 0, 0.6863, 0.25], ["O", "4e", 0, 0.0583, 0.25], ["O", "8f", 0.0982, 0.2051, 0.6036], ["O", "8f", 0.1943, 0.433, 0.9165]], "relaxed_in": "r²SCAN", "starting_structure": "a guess, made by putting other elements into a known structure and scaling its cell"}, "ground_state": {"method": "r²SCAN", "program": "dft", "energy_above_hull_meV_per_atom": 0, "band_gap_eV": 3.25, "magnetic_order": "none"}, "notes_on_the_results": {"notes": ["Spin–orbit coupling doesn't change the gap in r²SCAN on this structure, and so is taken not to change HSE06's."], "on_the_method": {"known_error": "In our tests on 35 oxides of early transition metals to which it gave over 4 eV, HSE06's gap was always wider than the measured one, mostly an edge of absorption, by 1.0 eV on average."}}, "run_times": {"this_property": ["HSE06 single point with band energies (16 atoms, 30 k-points, bands at 6 k-points): 25 s on 16 vCPUs (AMD EPYC).", "r²SCAN+SOC single point with band energies (16 atoms, 48 k-points, with a search for the band edges over many further k-points): 12 s on 16 vCPUs (AMD EPYC).", "Together these used 9.9 vCPU-minutes.", "Of these, the runs added for a study of the band edges with spin–orbit coupling (methods run: r²SCAN+SOC) used 3.2 vCPU-minutes.", "A calculation may also rest on runs that weren't added for it."]}}